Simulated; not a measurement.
{"formula": "LaIrZn", "space_group": "Pnma", "property": "Bader charges", "method": {"name": "r²SCAN, with Bader's analysis of the density", "program": "our DFT code", "known_error": "In our tests on over 100 crystals, our DFT code's and VASP's mean charges of an element differed by 0.01 e in the median, and by about 0.3 e at most, in perchlorates, where our DFT code's match a calculation with all the electrons."}, "notes": ["A Bader charge is not an oxidation state: in a salt it's usually smaller, and in an alloy it also counts how the atoms share the space.", "Our own script averages the atoms' charges, and gives any maximum of the density on a bond between two like atoms of a non-metal or metalloid to those atoms.", "Electrons between the atoms, as in an electride, count as an atom's unless the density has a maximum there.", "The values leave out spin–orbit coupling."], "values": {"mean_charges_e": {"La": 1.43, "Ir": -1.54, "Zn": 0.11}, "mean_basin_volumes_Å3": {"La": 20.7, "Ir": 26.1, "Zn": 15.3}}, "structure": {"cell": {"a": 7.181, "b": 4.177, "c": 8.276}, "sites": [["La", "4c", 0.0321, 0.25, 0.1879], ["Ir", "4c", 0.2652, 0.25, 0.8815], ["Zn", "4c", 0.1398, 0.25, 0.5633]], "relaxed_in": "r²SCAN", "starting_structure": "a guess, made by putting other elements into another crystal's structure, and relaxing or resizing it with learned potentials"}, "ground_state": {"method": "r²SCAN", "program": "our DFT code", "energy_above_hull_meV_per_atom": 8, "magnetic_order": "none"}, "notes_on_the_results": {"notes": ["The remaining notes are on the crystal's structure and ground state.", "The crystal lies 8 meV per atom above another structure of this formula, one built by analogy with a form of LaRhZn, in space group Pnma too but with its atoms arranged differently."]}, "run_times": {"this_property": ["Our DFT code, r²SCAN single point with Bader charges (12 atoms, 360 k-points): 14 s on 16 vCPUs (AMD EPYC)."]}}